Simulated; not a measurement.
{"material": "P6₄22 TaSi₂(10-10) on F-43m YNiSb(100)", "family": "metals on semiconductors and insulators", "design": {"substrate": "YNiSb", "film": "TaSi2", "fit": 1}, "method": "One abrupt interface between two stoichiometric slabs in vacuum, at 0 K, with the film strained to the substrate. Indices are on the axes of each space group's standard setting. Each crystal was relaxed beforehand in r²SCAN+rVV10 in VASP. The learned potential PET-MAD ranked its faces and endings, and with D3 chose the arrangement, and but for magnetic metals and some other magnets set the film's thinning and inner displacements and each slab's far face, which DFT holds as they are. r²SCAN+rVV10 in our DFT code (PAW, 480 eV, dipole correction) relaxed up to 6 Å on each side of the interface, and the same atoms of each slab alone, for up to three pairs of endings. The values are those of the pair with the highest work of separation less the cost of its two cuts, which is the potential's less what the bare slabs gain in DFT. Band edges are those of the unstrained bulk crystals in HSE06, plus any spin–orbit shift from r²SCAN in VASP, lined up by the atoms' potentials in each slab's middle, and followed to the interface along any field there.", "check_against_measurements": {"summary": "The barriers were compared with published measurements on 249 pairs, whatever face was measured and with a pair's two barriers related by its measured gap, and were 0.45 eV off for electrons and 0.53 for holes (root mean square), with the largest misses on wide gaps. Their differences between two substrates under one metal beat predicting none, though for electrons only narrowly without the gaps of over 5 eV, but those between two metals on one substrate didn't: they were 0.44 eV off against 0.38, though 70% of those measured at 0.2 eV or more had the right sign. The works were compared with those of 62 pairs, mostly from liquid drops on ceramics or glass and then raised by 28% (the median by which the solid metals' calculated surface energies exceed their liquids' measured surface tensions), and were 0.76 J/m² too high on average, most of all on nitrides, SiC and diamond, and their differences were worse than predicting none (1.04 against 0.54 J/m²). The dipole is unchecked. Where two metals' barriers were calculated to differ by 0.65 eV or more, the measured difference was typically a third of that, so a ranking of metals is the calculation's, and may not hold in real contacts. The 25 electron barriers that were calculated at 0.6 eV or less, with 1.5 eV or more for holes, were 0.5 eV too low on average. About a fifth of the library was added after this comparison: most of its magnets, ordered alloys and semimetals, every crystal of over 24 atoms, and those with Pr, Nd or a noble gas. Eleven electron barriers with those metals, seven of them Cr's, were then 0.77 eV off, or 0.43 without Cr on BN, which was 2.2 eV too low. Three more were stopped unfinished.", "properties": {"electron barrier": {"bar": "missed, with an error in a change of substrate of 0.63 eV, against a bar of 0.40 and 1.31 for predicting no change", "least_change_taken_as_resolved": "0.65 eV"}, "hole barrier": {"bar": "missed, with an error in a change of substrate of 0.80 eV, against a bar of 0.40 and 1.71 for predicting no change", "least_change_taken_as_resolved": "0.8 eV"}}, "failed": {"a barrier's change between two metals on one substrate": "an error of 0.44 eV, against a bar of 0.40 and 0.38 for predicting no change", "work of separation": "an error in a change of 1.04 J/m², against a bar of 0.45 and 0.54 for predicting no change"}}, "known_limit": "Against measurements of liquid metals on crystals with a gap, this method's works of separation did worse than predicting no change. They are those of ideal, clean faces, and can be many times the measured ones, above all on diamond, SiC and nitrides. Our DFT code often warns that a k-mesh, which is shifted off Γ, lacks the crystal's symmetry. For 107 bulk crystals with that warning, the HSE06 gaps were within 0.1 eV of VASP's. Its effect on the slabs is untested.", "warnings": ["Nothing tests how far the two crystals would react in time, or whether this interface could be grown. Other faces, endings or oxygen contents can give very different values."], "caution": "Some of these results are doubtful; see the notes after them.", "substrate": {"formula": "YNiSb", "space_group": "F-43m", "lattice_lengths_A": [6.312, 6.312, 6.312], "face": "(100)", "cells_in_the_ending": 2, "outer_planes_before_relaxing": "Ni, Y₂Sb₂ at 1.6 Å", "on_the_relaxed_bare_face": "each element's outermost atom lies at a depth of 0.0 Å for Ni, 1.1 Å for Sb and 1.1 Å for Y", "hse06_gap_eV": 0.4, "r2scan_rvv10_gap_without_spin_orbit_coupling_eV": 0.4, "spin_orbit_coupling_included": true, "bare_ionisation_energy_eV": 3.8, "bare_electron_affinity_eV": 3.4}, "film": {"formula": "TaSi2", "space_group": "P6_422", "lattice_lengths_A": [4.767, 4.767, 6.553], "face": "(10-10)", "cells_in_the_ending": 1, "outer_planes_before_relaxing": "Ta, Si₂ at 0.7 Å, Si at 1.3 Å, Ta₂ at 2.1 Å", "on_the_relaxed_bare_face": "each element's outermost atom lies at a depth of 0.0 Å for Ta and 0.3 Å for Si", "note": "The lattice lengths are the unstrained crystal's, and the bare levels the strained film's.", "bare_work_function_eV": 3.77}, "fit": "4 cells of TaSi₂(10-10) on 6 of YNiSb(100), with [0001] along [001], in 119.5 Å² and 234 atoms; the film is strained by −0.7% and −3.7% in the plane and +1.2% along its normal", "values": {"electron_barrier_eV": 0.14, "hole_barrier_eV": 0.26, "work_of_separation_J_per_m2": 2.72, "shortest_distance_across_A": 2.2, "interface_dipole_eV": 0.23}, "standard_errors": {"work_of_separation_J_per_m2": 0.02, "electron_barrier_eV": 0.03, "hole_barrier_eV": 0.03, "interface_dipole_eV": 0.4, "shortest_distance_across_A": 0.03}, "definitions": {"electron_barrier_eV": "The substrate's conduction edge less the Fermi level.", "hole_barrier_eV": "The Fermi level less the substrate's valence edge.", "work_of_separation_J_per_m2": "The energy to part the interface into two relaxed slabs, with the film still strained.", "shortest_distance_across_A": "The shortest distance between an atom of the substrate and one of the film.", "interface_dipole_eV": "How far joining raises the film's levels against the substrate's, from where a common vacuum level puts them.", "standard_errors": "Rough allowances for tied endings, a field in a slab, charge in r²SCAN's bands or a semimetal's gap on the k-mesh. They aren't statistical, and leave out the method's own error."}, "search": ["the learned potential PET-MAD, with D3's dispersion, relaxed 32 placings of 2 pairs of endings, and has a work of separation of 2.81 J/m² for this one", "YNiSb(100) is made neutral by a partly filled outer plane, and ends, before relaxing and in 2 cells of its face, in Ni, Y₂Sb₂ at 1.6 Å", "TaSi₂ ends, before relaxing and in one cell of its face, in Ta, Si₂ at 0.7 Å, Si at 1.3 Å, Ta₂ at 2.1 Å", "TaSi₂ is chiral, and the search may have laid it in either hand"], "other_endings": ["in the same DFT with TaSi₂ ending in Si₂, Si at 0.7 Å, Ta₂ at 1.4 Å, Si at 2.2 Å, which ranks 0.04 J/m² behind: electron barrier 0.20 eV, hole barrier 0.20 eV, dipole +1.03 eV and work of separation 2.68 J/m², with a bare work function of 4.63 eV for TaSi₂ and Si–Ni nearest across (its joined cell's furthest atom, of Ni, moved 3.04 Å; less sure, for a field in a slab, states deep in a bare slab's gap and a rearranged joined cell)", "another pair of endings ties with the first, in this ranking or in the potential's alone, so its values could have come first"], "bonding": "shortest distance across 2.20 Å (Si–Ni, the film's atom first); contacts within 1.17 times their covalent radii and 0.7 Å of both atoms' shortest: Si–Ni 5.0 per nm² at 2.20–2.29 Å, Ta–Sb 5.0 per nm² at 2.77–3.31 Å, Ta–Ni 1.7 per nm² at 2.88 Å, Si–Y 5.0 per nm² at 2.98–3.22 Å, Ta–Y 5.0 per nm² at 3.10–3.21 Å", "structure": {"cell_A": [[4.463, 4.463, 0.0], [-13.39, 13.39, 0.0], [0.0, 0.0, 48.0]], "symbols": "Ni Y Sb Y Sb Ni Ni Y Sb Y Sb Ni Ni Y Sb Y Sb Ni Ni Y Sb Y Sb Ni Ni Y Sb Y Sb Ni Ni Y Sb Y Sb Ni Ni Y Sb Y Sb Ni Ni Y Sb Y Sb Ni Ni Y Sb Y Sb Ni Ni Y Sb Y Sb Ni Ni Y Sb Y Sb Ni Ni Y Sb Y Sb Ni Ni Y Sb Y Sb Ni Ni Y Sb Y Sb Ni Ni Y Sb Y Sb Ni Ni Y Sb Y Sb Ni Ni Y Sb Y Sb Ni Ni Y Sb Y Sb Ni Ni Y Sb Y Sb Ni Ni Y Sb Y Sb Ni Ni Y Sb Y Sb Ni Si Si Si Ta Ta Si Si Si Ta Si Si Si Ta Ta Si Si Si Ta Si Si Si Ta Ta Si Si Si Ta Si Si Si Ta Ta Si Si Si Ta Si Si Si Ta Ta Si Si Si Ta Si Si Si Ta Ta Si Si Si Ta Si Si Si Ta Ta Si Si Si Ta Si Si Si Ta Ta Si Si Si Ta Si Si Si Ta Ta Si Si Si Ta Si Si Si Ta Ta Si Si Si Ta Si Si Si Ta Ta Si Si Si Ta Si Si Si Ta Ta Si Si Si Ta", "substrate_atoms": 126, "positions_from_the_learned_potential_A": [[-2.23, 4.47, 7.08], [4.38, 4.47, 8.26], [-2.23, 2.24, 8.22], [0.08, 4.47, 8.26], [-11.16, 15.61, 8.22], [0.0, 6.7, 9.83], [-0.0, 2.23, 9.83], [-2.23, 6.69, 11.4], [0.01, 4.46, 11.4], [-2.23, 2.24, 11.4], [4.45, 4.46, 11.4], [-2.23, 4.46, 12.96], [2.23, 4.46, 12.96], [-0.0, 0.0, 14.54], [-2.23, 2.23, 14.54], [-0.0, 4.46, 14.54], [-2.23, 6.69, 14.54], [-0.0, 6.69, 16.12], [-0.0, 2.23, 16.12], [2.23, 2.23, 17.7], [-0.0, 4.46, 17.7], [-2.23, 2.23, 17.7], [0.0, 0.0, 17.7], [-2.23, 4.46, 19.28], [2.23, 4.46, 19.28], [-0.0, 0.0, 20.85], [-2.23, 2.23, 20.85], [-0.0, 4.46, 20.85], [-2.23, 6.69, 20.85], [0.0, 6.69, 22.43], [-0.0, 2.23, 22.43], [2.26, 2.26, 23.95], [0.03, 4.49, 23.95], [-2.21, 2.27, 23.98], [0.03, 0.03, 24.02], [-2.23, 4.46, 25.54], [2.33, 4.56, 25.51], [-13.27, 13.38, 27.25], [-2.13, 2.27, 27.19], [0.02, 4.66, 27.01], [2.09, 2.44, 26.96], [0.04, 2.54, 28.73], [-6.69, 8.93, 7.08], [-0.09, 8.93, 8.26], [-6.7, 6.71, 8.22], [-4.38, 8.93, 8.26], [-2.23, 6.69, 8.22], [-4.46, 11.16, 9.83], [-4.46, 6.7, 9.83], [-6.69, 11.15, 11.4], [-4.46, 8.93, 11.4], [-6.7, 6.7, 11.4], [-0.01, 8.93, 11.4], [-6.69, 8.93, 12.96], [-2.23, 8.93, 12.96], [-4.46, 4.46, 14.54], [-6.69, 6.69, 14.54], [-4.46, 8.93, 14.54], [-6.69, 11.16, 14.54], [-4.46, 11.16, 16.12], [-4.46, 6.69, 16.12], [-2.23, 6.69, 17.7], [-4.46, 8.93, 17.7], [-2.23, 11.16, 17.7], [-4.46, 4.46, 17.7], [-6.69, 8.93, 19.28], [-2.23, 8.93, 19.28], [-4.46, 4.46, 20.85], [-6.69, 6.69, 20.85], [-4.46, 8.93, 20.85], [-6.69, 11.16, 20.85], [-4.46, 11.16, 22.43], [-4.46, 6.69, 22.43], [-2.26, 6.65, 23.98], [-4.49, 8.89, 24.02], [-2.26, 11.12, 23.95], [-0.03, 8.89, 23.95], [-6.73, 8.84, 25.56], [-2.33, 8.82, 25.51], [-0.02, 8.72, 27.02], [-2.09, 10.94, 26.96], [-4.59, 8.93, 27.25], [-2.34, 6.64, 27.19], [-4.51, 6.37, 28.73], [-11.16, 13.39, 7.08], [-4.55, 13.39, 8.26], [-11.16, 11.17, 8.22], [-8.84, 13.39, 8.26], [-6.7, 11.15, 8.22], [-8.93, 15.62, 9.83], [-8.93, 11.16, 9.83], [-11.16, 15.61, 11.4], [-8.92, 13.39, 11.4], [-11.16, 11.17, 11.4], [-4.47, 13.39, 11.4], [-11.16, 13.39, 12.96], [-6.69, 13.39, 12.96], [-8.93, 8.93, 14.54], [-11.16, 11.16, 14.54], [-8.93, 13.39, 14.54], [-11.16, 15.62, 14.54], [-8.93, 15.62, 16.12], [-8.93, 11.16, 16.12], [-6.69, 11.16, 17.7], [-8.93, 13.39, 17.7], [-6.69, 15.62, 17.7], [-8.93, 8.93, 17.7], [-11.16, 13.39, 19.28], [-6.69, 13.39, 19.28], [-8.93, 8.93, 20.85], [-6.69, 15.62, 20.85], [-8.93, 13.39, 20.85], [2.23, 2.23, 20.85], [-8.93, 15.62, 22.43], [-8.93, 11.16, 22.43], [-6.72, 11.13, 24.03], [-8.89, 13.42, 24.1], [-11.13, 11.18, 24.03], [-4.51, 13.35, 24.11], [-11.13, 13.47, 25.57], [-6.7, 13.38, 25.72], [-4.26, 13.08, 27.47], [-11.01, 11.08, 27.17], [-9.14, 13.68, 27.47], [-6.86, 11.23, 27.17], [-8.93, 11.15, 28.85], [-0.76, 1.19, 40.92], [-0.35, 4.38, 40.91], [3.34, 3.35, 40.45], [-2.17, 2.95, 39.66], [1.05, 2.62, 39.66], [1.67, 5.02, 39.1], [-0.58, 4.31, 38.24], [-0.54, 1.27, 38.24], [-0.0, 6.69, 37.6], [-2.12, 2.84, 36.95], [1.0, 2.73, 36.95], [1.67, 5.02, 36.31], [-0.46, 1.21, 35.54], [-0.66, 4.36, 35.54], [-0.0, 6.69, 34.8], [1.04, 2.63, 34.12], [-2.18, 2.91, 34.11], [1.63, 5.0, 33.5], [-0.49, 1.1, 32.82], [-0.7, 4.4, 32.78], [3.23, 3.26, 32.22], [-2.14, 2.86, 31.4], [0.94, 2.6, 31.4], [1.56, 5.0, 30.63], [-0.71, 4.37, 29.9], [-0.55, 0.89, 30.05], [-0.01, 6.69, 29.47], [-10.81, 11.24, 40.92], [-10.39, 14.43, 40.91], [-6.7, 13.39, 40.45], [-12.21, 12.99, 39.66], [-8.99, 12.66, 39.66], [-8.37, 15.06, 39.1], [-10.63, 14.35, 38.24], [-10.58, 11.31, 38.24], [-10.05, 16.73, 37.6], [-12.16, 12.88, 36.95], [-9.04, 12.77, 36.95], [-8.37, 15.06, 36.31], [-10.51, 11.25, 35.54], [-10.7, 14.4, 35.54], [3.32, 3.34, 34.81], [-8.98, 12.68, 34.12], [-12.24, 12.94, 34.16], [-8.41, 15.04, 33.48], [-10.49, 11.21, 32.83], [-10.76, 14.35, 32.79], [-6.7, 13.39, 32.16], [-12.3, 12.8, 31.5], [-9.0, 12.72, 31.4], [-8.54, 15.01, 30.35], [-10.91, 14.12, 29.98], [-10.68, 11.24, 30.22], [2.94, 3.11, 29.51], [-7.46, 7.89, 40.92], [-7.04, 11.08, 40.91], [-3.35, 10.04, 40.45], [-8.87, 9.65, 39.66], [-5.64, 9.31, 39.66], [-5.03, 11.71, 39.1], [-7.28, 11.0, 38.24], [-7.24, 7.96, 38.24], [-6.7, 13.39, 37.6], [-8.82, 9.53, 36.95], [-5.69, 9.42, 36.95], [-5.02, 11.71, 36.31], [-7.16, 7.91, 35.54], [-7.35, 11.06, 35.54], [-6.7, 13.39, 34.8], [-5.62, 9.37, 34.16], [-8.88, 9.63, 34.12], [-4.99, 11.74, 33.48], [-7.1, 7.95, 32.79], [-7.37, 11.1, 32.83], [-3.24, 10.12, 32.22], [-8.86, 9.59, 31.4], [-5.56, 9.51, 31.5], [-4.86, 11.76, 30.35], [-7.18, 11.07, 30.21], [-6.95, 8.19, 29.98], [-6.7, 13.39, 29.4], [-4.11, 4.54, 40.92], [-3.69, 7.73, 40.91], [-0.01, 6.69, 40.45], [-5.52, 6.3, 39.66], [-2.3, 5.96, 39.66], [-1.68, 8.37, 39.1], [-3.93, 7.65, 38.24], [-3.89, 4.61, 38.24], [-3.35, 10.04, 37.6], [-5.47, 6.19, 36.95], [-2.35, 6.08, 36.95], [-1.68, 8.37, 36.31], [-3.81, 4.56, 35.54], [-4.01, 7.71, 35.54], [-3.32, 10.05, 34.81], [-2.29, 6.01, 34.11], [-5.51, 6.3, 34.11], [-1.64, 8.39, 33.5], [-3.77, 4.52, 32.78], [-3.98, 7.82, 32.82], [-0.0, 6.69, 32.19], [-5.41, 6.32, 31.4], [-2.33, 6.07, 31.4], [-1.56, 8.38, 30.63], [-3.92, 8.03, 30.05], [-3.75, 4.54, 29.9], [-2.95, 10.27, 29.51]], "relaxed_positions_A": [[-2.23, 4.47, 7.08], [4.38, 4.47, 8.26], [-2.23, 2.24, 8.22], [0.08, 4.47, 8.26], [-11.16, 15.61, 8.22], [0.0, 6.7, 9.83], [-0.0, 2.23, 9.83], [-2.23, 6.69, 11.4], [0.01, 4.46, 11.4], [-2.23, 2.24, 11.4], [4.45, 4.46, 11.4], [-2.23, 4.46, 12.96], [2.23, 4.46, 12.96], [0.0, 0.0, 14.54], [-2.23, 2.23, 14.54], [0.0, 4.46, 14.54], [-2.23, 6.69, 14.54], [0.0, 6.69, 16.12], [0.0, 2.23, 16.12], [2.23, 2.23, 17.7], [0.0, 4.46, 17.7], [-2.23, 2.23, 17.7], [0.0, 0.0, 17.7], [-2.23, 4.46, 19.28], [2.23, 4.46, 19.28], [0.0, 0.0, 20.85], [-2.23, 2.23, 20.85], [0.0, 4.46, 20.85], [-2.23, 6.69, 20.85], [0.0, 6.69, 22.43], [0.0, 2.23, 22.43], [2.26, 2.26, 23.96], [0.02, 4.49, 23.95], [-2.21, 2.26, 23.98], [0.03, 0.02, 24.03], [-2.23, 4.46, 25.53], [2.32, 4.55, 25.53], [-13.25, 13.36, 27.29], [-2.13, 2.26, 27.17], [0.01, 4.66, 27.02], [2.1, 2.44, 26.98], [-0.05, 2.54, 28.71], [-6.69, 8.93, 7.08], [-0.09, 8.93, 8.26], [-6.7, 6.71, 8.22], [-4.38, 8.93, 8.26], [-2.23, 6.69, 8.22], [-4.46, 11.16, 9.83], [-4.46, 6.7, 9.83], [-6.69, 11.15, 11.4], [-4.46, 8.93, 11.4], [-6.7, 6.7, 11.4], [-0.01, 8.93, 11.4], [-6.69, 8.93, 12.96], [-2.23, 8.93, 12.96], [-4.46, 4.46, 14.54], [-6.69, 6.69, 14.54], [-4.46, 8.93, 14.54], [-6.69, 11.16, 14.54], [-4.46, 11.16, 16.12], [-4.46, 6.69, 16.12], [-2.23, 6.69, 17.7], [-4.46, 8.93, 17.7], [-2.23, 11.16, 17.7], [-4.46, 4.46, 17.7], [-6.69, 8.93, 19.28], [-2.23, 8.93, 19.28], [-4.46, 4.46, 20.85], [-6.69, 6.69, 20.85], [-4.46, 8.93, 20.85], [-6.69, 11.16, 20.85], [-4.46, 11.16, 22.43], [-4.46, 6.69, 22.43], [-2.25, 6.66, 23.98], [-4.5, 8.9, 24.03], [-2.26, 11.13, 23.96], [-0.03, 8.9, 23.95], [-6.73, 8.82, 25.58], [-2.32, 8.84, 25.53], [-0.01, 8.72, 27.02], [-2.1, 10.95, 26.98], [-4.61, 8.95, 27.3], [-2.34, 6.66, 27.17], [-4.42, 6.38, 28.71], [-11.16, 13.39, 7.08], [-4.55, 13.39, 8.26], [-11.16, 11.17, 8.22], [-8.84, 13.39, 8.26], [-6.7, 11.15, 8.22], [-8.93, 15.62, 9.83], [-8.93, 11.16, 9.83], [-11.16, 15.61, 11.4], [-8.92, 13.39, 11.4], [-11.16, 11.17, 11.4], [-4.47, 13.39, 11.4], [-11.16, 13.39, 12.96], [-6.69, 13.39, 12.96], [-8.93, 8.93, 14.54], [-11.16, 11.16, 14.54], [-8.93, 13.39, 14.54], [-11.16, 15.62, 14.54], [-8.93, 15.62, 16.12], [-8.93, 11.16, 16.12], [-6.69, 11.16, 17.7], [-8.93, 13.39, 17.7], [-6.69, 15.62, 17.7], [-8.93, 8.93, 17.7], [-11.16, 13.39, 19.28], [-6.69, 13.39, 19.28], [-8.93, 8.93, 20.85], [-6.69, 15.62, 20.85], [-8.93, 13.39, 20.85], [2.23, 2.23, 20.85], [-8.93, 15.62, 22.43], [-8.93, 11.16, 22.43], [-6.72, 11.14, 24.04], [-8.9, 13.42, 24.09], [-11.14, 11.18, 24.04], [-4.49, 13.36, 24.09], [-11.12, 13.5, 25.58], [-6.7, 13.39, 25.7], [-4.27, 13.1, 27.46], [-11.0, 11.08, 27.18], [-9.12, 13.68, 27.46], [-6.86, 11.24, 27.18], [-8.93, 11.16, 28.82], [-0.76, 1.19, 41.0], [-0.35, 4.38, 40.99], [3.34, 3.35, 40.53], [-2.17, 2.95, 39.74], [1.05, 2.62, 39.74], [1.67, 5.02, 39.18], [-0.58, 4.31, 38.32], [-0.54, 1.27, 38.32], [-0.0, 6.69, 37.68], [-2.12, 2.84, 37.03], [1.0, 2.73, 37.03], [1.67, 5.02, 36.39], [-0.46, 1.21, 35.62], [-0.66, 4.36, 35.62], [-0.0, 6.69, 34.86], [1.05, 2.61, 34.16], [-2.18, 2.92, 34.16], [1.63, 5.0, 33.56], [-0.48, 1.09, 32.88], [-0.71, 4.41, 32.84], [3.24, 3.25, 32.28], [-2.15, 2.87, 31.42], [0.93, 2.58, 31.41], [1.57, 5.01, 30.7], [-0.7, 4.38, 29.9], [-0.56, 0.89, 30.05], [-0.0, 6.69, 29.51], [-10.81, 11.24, 41.0], [-10.39, 14.43, 40.99], [-6.7, 13.39, 40.53], [-12.21, 12.99, 39.74], [-8.99, 12.66, 39.74], [-8.37, 15.06, 39.18], [-10.63, 14.35, 38.32], [-10.58, 11.31, 38.32], [-10.05, 16.73, 37.68], [-12.16, 12.88, 37.03], [-9.04, 12.77, 37.03], [-8.37, 15.06, 36.39], [-10.51, 11.25, 35.62], [-10.7, 14.4, 35.62], [3.32, 3.33, 34.86], [-8.98, 12.67, 34.16], [-12.24, 12.95, 34.2], [-8.4, 15.03, 33.56], [-10.5, 11.21, 32.86], [-10.76, 14.36, 32.84], [-6.7, 13.39, 32.24], [-12.32, 12.8, 31.52], [-8.97, 12.69, 31.41], [-8.54, 15.01, 30.33], [-10.88, 14.09, 30.01], [-10.69, 11.3, 30.16], [2.92, 3.1, 29.54], [-7.46, 7.89, 41.0], [-7.04, 11.08, 40.99], [-3.35, 10.04, 40.53], [-8.87, 9.65, 39.74], [-5.64, 9.31, 39.74], [-5.03, 11.71, 39.18], [-7.28, 11.0, 38.32], [-7.24, 7.96, 38.32], [-6.7, 13.39, 37.68], [-8.82, 9.53, 37.03], [-5.69, 9.43, 37.03], [-5.02, 11.71, 36.39], [-7.16, 7.91, 35.62], [-7.35, 11.06, 35.62], [-6.7, 13.39, 34.84], [-5.61, 9.36, 34.2], [-8.88, 9.65, 34.16], [-4.99, 11.74, 33.56], [-7.1, 7.96, 32.83], [-7.36, 11.1, 32.86], [-3.24, 10.13, 32.28], [-8.89, 9.62, 31.41], [-5.54, 9.51, 31.52], [-4.85, 11.77, 30.33], [-7.17, 11.01, 30.16], [-6.98, 8.22, 30.01], [-6.7, 13.39, 29.43], [-4.11, 4.54, 41.0], [-3.69, 7.73, 40.99], [-0.01, 6.69, 40.53], [-5.52, 6.3, 39.74], [-2.3, 5.96, 39.74], [-1.68, 8.37, 39.18], [-3.93, 7.65, 38.32], [-3.89, 4.61, 38.32], [-3.35, 10.04, 37.68], [-5.47, 6.19, 37.03], [-2.35, 6.08, 37.03], [-1.68, 8.37, 36.39], [-3.81, 4.56, 35.62], [-4.01, 7.71, 35.62], [-3.33, 10.05, 34.86], [-2.29, 6.0, 34.16], [-5.52, 6.31, 34.16], [-1.64, 8.39, 33.56], [-3.75, 4.51, 32.84], [-3.99, 7.83, 32.88], [-0.0, 6.69, 32.26], [-5.4, 6.34, 31.41], [-2.32, 6.05, 31.41], [-1.57, 8.38, 30.7], [-3.91, 8.04, 30.06], [-3.76, 4.54, 29.9], [-2.93, 10.29, 29.54]], "largest_force_eV_per_A": 0.043}, "notes_on_the_results": {"warnings": ["Alone, the slab of YNiSb has states deep in its gap, as a face that isn't fully reconstructed does. Its bare levels, the dipole and the work may therefore be far from a real surface's, and so may the line-up where the crystals hardly bond."]}, "run_times": ["structure search with the learned potential PET-MAD and D3 (234 atoms): 461 s on 16 vCPUs (AMD EPYC).", "r²SCAN+rVV10 potentials and edges of a bulk crystal in our DFT code (3 atoms): 7 s on 16 vCPUs (Intel Xeon).", "HSE06 band edges of a bulk crystal in our DFT code (3 atoms): 7 s on 16 vCPUs (AMD EPYC).", "r²SCAN+rVV10 relaxation of a slab in our DFT code, 6 runs (108 to 234 atoms): 299 to 3,842 s each on 16 vCPUs (Intel Xeon).", "r²SCAN+rVV10 single point of a slab in our DFT code, 2 runs (234 atoms): 527 to 673 s each on 60 vCPUs (AMD EPYC, Intel Xeon).", "r²SCAN+rVV10 single point of a slab in our DFT code, 3 runs (108 to 126 atoms): 97 to 522 s each on 16 vCPUs (Intel Xeon)."]}